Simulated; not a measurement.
{"formula": "Sc5Pd2As", "space_group": "I4/mcm", "property": "plasma frequency and Fermi velocity", "method": {"name": "r²SCAN", "program": "The DFT code and BoltzTraP2 26.3.1", "known_error": "In our tests on 28 metals, its plasma frequencies missed the measured ones by 13% in the median and were mostly too high, most of all in the magnets Fe and FeSn, at 1.7 and 2.6 times the measured."}, "notes": ["BoltzTraP2 interpolated the bands from 3520 irreducible k-points. The sums over the Fermi surface are at 300 K, without spin–orbit coupling. The plasma frequency is Drude's, unscreened. All electrons are taken to have one mean free path λ, which isn't calculated. Correlations that make electrons heavier are left out."], "values": {"plasma_frequency_eV": 2.08, "rms_fermi_velocity_1e5_m_per_s": 2.09, "resistivity_times_mean_free_path_1e-16_ohm_m2": 26.5, "lowest_plasma_frequency_eV": 1.93, "highest_plasma_frequency_eV": 2.36, "resistivity_times_mean_free_path_along_best_axis_1e-16_ohm_m2": 21.4, "resistivity_times_mean_free_path_along_worst_axis_1e-16_ohm_m2": 30.1}, "structure": {"cell": {"a": 6.856, "c": 13.599}, "sites": [["Sc", "4c", 0, 0, 0], ["Sc", "16l", 0.1599, 0.6599, 0.1515], ["Pd", "8h", 0.3603, 0.8603, 0], ["As", "4a", 0, 0, 0.25]], "relaxed_in": "r²SCAN", "starting_structure": "a guess, made by putting other elements into a structure that a learned potential had relaxed, and scaling its cell"}, "ground_state": {"method": "r²SCAN", "program": "dft", "energy_above_hull_meV_per_atom": 62, "magnetic_order": "none"}, "notes_on_the_results": {"notes": ["The plasma frequency is 1.93 eV in the ab plane and 2.36 along c, with a root mean square of 2.08. On their own k-mesh, these sums have 0.76 states per eV and atom at the Fermi level.", "The resistivity times λ is 30.1 × 10⁻¹⁶ Ω m² in the ab plane and 21.4 along c, with a harmonic mean of 26.5."]}, "run_times": {"this_property": ["r²SCAN single point with band energies, 15 runs (16 atoms, 147 k-points): from 14 s (bands at 30 k-points) to 1.7 min (bands at 880 k-points) on 16 vCPUs, summing to 10 min.", "BoltzTraP2, band interpolation and Boltzmann transport, 5 runs (16 atoms, 10 bands): from 3 s (30 irreducible k-points) to 15 s (1,221 irreducible k-points) on 4 vCPUs (AMD EPYC), summing to 28 s.", "BoltzTraP2, band interpolation and Boltzmann transport (16 atoms, 10 bands, 3,520 irreducible k-points): 61 s on 32 vCPUs (AMD EPYC).", "Together these used 3.4 vCPU-hours."]}}